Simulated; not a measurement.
{"material": "amorphous Al₅₆Y₃₄Si₁₀ oxide", "family": "silicate, aluminate and oxynitride glasses", "design": {"Al": 56, "Mg": 0, "Sr": 0, "La": 0, "Y": 34, "Sc": 0, "Ta": 0, "Ti": 0, "nitrogen": 0}, "nominal_atomic_percent": {"Al": 21.96, "Y": 13.33, "Si": 3.92, "O": 60.78}, "method": "One small cell of this glass, which a learned potential quenched from the melt. r²SCAN in the DFT code relaxed the atoms without spin, in a cell whose volume the potential had set, and HSE06 was run on the result. A gap lies between a cell's highest filled and lowest empty levels at Γ, so tail and defect states count. The formation energy is from the elements' crystals and O₂ and N₂ molecules, with no correction. The quench is many orders of magnitude faster than any real melt's, and the glass has no hydrogen or pores, so a deposited film may be denser or lighter. This composition may crystallise or unmix when it is really melted.", "check_against_measurements": "None of these values has been checked against measurements.", "atoms_in_the_cell": {"Al": 17, "O": 48, "Si": 3, "Y": 11}, "shows_crystalline_order": false, "formation_energy_ev_per_atom": -3.344, "r2scan_gap_ev": 3.934, "hse06_gap_ev": 4.995, "relaxation": {"converged": true, "steps": 5, "energy_change_ev": -0.066, "largest_force_left_ev_per_angstrom": 0.044}, "structure_from_the_learned_potential": {"cubic_cell_side_angstrom": 10.01, "positions_angstrom": {"Al": [[8.995, 8.976, 9.88], [1.513, 2.007, 1.663], [8.407, 2.076, 0.182], [0.594, 6.914, 0.1], [5.221, 1.652, 8.668], [0.439, 5.632, 5.01], [4.48, 9.476, 3.711], [7.953, 8.555, 4.995], [8.079, 7.375, 2.12], [9.868, 3.784, 7.33], [6.121, 4.357, 0.629], [4.44, 8.464, 6.709], [5.14, 6.92, 2.123], [6.025, 9.456, 1.019], [6.965, 3.703, 8.126], [2.558, 0.868, 7.03], [2.868, 6.913, 4.562]], "O": [[7.545, 8.48, 0.775], [2.137, 7.365, 9.226], [6.636, 5.384, 9.073], [5.417, 3.313, 2.002], [3.371, 7.105, 6.262], [2.366, 1.931, 5.56], [8.663, 3.115, 8.468], [0.951, 0.231, 7.352], [7.764, 3.639, 0.949], [7.101, 7.027, 5.28], [9.417, 7.532, 8.848], [0.51, 8.732, 0.784], [4.629, 8.023, 0.676], [9.936, 2.735, 5.848], [5.725, 3.16, 9.351], [1.393, 2.859, 3.289], [4.997, 0.376, 9.842], [4.742, 3.753, 4.956], [5.024, 1.138, 3.269], [8.597, 0.529, 9.238], [8.976, 8.483, 6.49], [0.372, 0.639, 4.309], [8.7, 8.391, 3.404], [2.499, 3.207, 0.759], [4.703, 9.652, 5.451], [6.998, 1.101, 1.442], [7.425, 0.19, 5.342], [5.685, 7.77, 7.717], [4.709, 5.462, 1.042], [1.046, 7.307, 4.809], [2.983, 8.545, 3.672], [7.125, 2.648, 3.81], [0.07, 5.466, 6.759], [4.137, 6.243, 3.46], [2.236, 0.466, 1.748], [9.911, 2.24, 1.093], [5.67, 8.671, 2.696], [0.954, 5.11, 0.085], [3.295, 4.735, 8.6], [7.242, 4.555, 6.616], [3.263, 9.372, 7.701], [9.494, 6.51, 1.504], [1.367, 3.307, 8.152], [3.876, 1.957, 7.552], [2.145, 5.051, 4.745], [6.594, 1.835, 7.488], [6.806, 6.183, 2.404], [9.176, 5.016, 3.993]], "Si": [[6.255, 2.043, 2.571], [0.954, 2.061, 4.717], [2.052, 4.085, 9.44]], "Y": [[4.505, 6.476, 9.089], [0.863, 8.984, 3.071], [3.197, 3.93, 6.486], [8.814, 0.756, 6.959], [1.066, 7.962, 7.15], [5.808, 1.651, 5.442], [6.899, 4.973, 4.487], [2.916, 9.301, 0.025], [7.638, 6.718, 7.422], [9.519, 4.363, 1.942], [3.625, 4.164, 2.971]]}}, "structure_relaxed_by_dft": {"cubic_cell_side_angstrom": 10.01, "positions_angstrom": {"Al": [[9.013, 8.982, 9.895], [1.512, 2.001, 1.656], [8.408, 2.072, 0.188], [0.598, 6.919, 0.093], [5.258, 1.636, 8.654], [0.423, 5.635, 5.014], [4.47, 9.478, 3.698], [7.959, 8.554, 4.99], [8.078, 7.368, 2.128], [9.868, 3.781, 7.332], [6.112, 4.345, 0.634], [4.441, 8.452, 6.709], [5.141, 6.919, 2.125], [6.034, 9.448, 1.021], [6.971, 3.712, 8.128], [2.566, 0.875, 7.026], [2.853, 6.915, 4.562]], "O": [[7.552, 8.466, 0.771], [2.148, 7.378, 9.235], [6.619, 5.379, 9.083], [5.418, 3.303, 2.006], [3.373, 7.098, 6.252], [2.36, 1.952, 5.564], [8.662, 3.123, 8.472], [0.954, 0.248, 7.355], [7.773, 3.645, 0.942], [7.096, 7.037, 5.302], [9.43, 7.554, 8.848], [0.525, 8.738, 0.796], [4.631, 8.015, 0.679], [9.928, 2.753, 5.834], [5.747, 3.138, 9.35], [1.377, 2.868, 3.28], [5.023, 0.351, 9.812], [4.741, 3.773, 4.952], [5.008, 1.133, 3.278], [8.579, 0.527, 9.241], [8.992, 8.499, 6.477], [0.362, 0.649, 4.339], [8.705, 8.38, 3.405], [2.503, 3.175, 0.732], [4.685, 9.642, 5.445], [6.989, 1.097, 1.452], [7.412, 0.176, 5.35], [5.681, 7.769, 7.726], [4.706, 5.453, 1.056], [1.043, 7.307, 4.803], [2.974, 8.541, 3.657], [7.092, 2.633, 3.825], [0.062, 5.46, 6.761], [4.116, 6.242, 3.45], [2.245, 0.469, 1.771], [9.916, 2.23, 1.081], [5.671, 8.665, 2.702], [0.982, 5.115, 0.087], [3.293, 4.732, 8.594], [7.231, 4.579, 6.622], [3.248, 9.358, 7.692], [9.494, 6.51, 1.49], [1.363, 3.296, 8.152], [3.899, 1.942, 7.542], [2.136, 5.05, 4.746], [6.614, 1.849, 7.459], [6.804, 6.19, 2.424], [9.162, 5.033, 3.988]], "Si": [[6.242, 2.026, 2.585], [0.947, 2.075, 4.716], [2.056, 4.075, 9.431]], "Y": [[4.507, 6.472, 9.1], [0.852, 9.004, 3.083], [3.191, 3.953, 6.469], [8.803, 0.754, 6.944], [1.085, 7.996, 7.158], [5.797, 1.627, 5.438], [6.91, 4.98, 4.498], [2.931, 9.309, 0.023], [7.643, 6.727, 7.438], [9.518, 4.365, 1.93], [3.639, 4.163, 2.977]]}}, "run_times": ["a learned potential's quench at 7 K/ps in LAMMPS, 4 melts to a run, 4 runs (398 to 403 atoms): 2,884 to 2,989 s each on 4 vCPUs (Intel Xeon).", "a learned potential's quench of 6 small cells in LAMMPS (79 atoms): 196 s on 4 vCPUs (AMD EPYC).", "r²SCAN relaxation, 6 runs (79 atoms): 36 to 67 s each on 16 vCPUs (Intel Xeon).", "r²SCAN single point, 6 runs (79 atoms): 7 to 13 s each on 16 vCPUs (Intel Xeon).", "HSE06 single point, 6 runs (79 atoms): 18 to 35 s each on 16 vCPUs (Intel Xeon)."]}